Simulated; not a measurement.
{"material": "P6/mmm YB₂(11-20) on R-3m RbLaO₂(10-14)", "family": "metals on semiconductors and insulators", "design": {"substrate": "RbLaO2", "film": "YB2", "fit": 1}, "method": "One abrupt interface between two stoichiometric slabs in vacuum, at 0 K, with the film strained to the substrate. Indices are on the axes of each space group's standard setting. Each crystal was relaxed beforehand in r²SCAN+rVV10 in VASP. The learned potential PET-MAD ranked its faces and endings, and with D3 chose the arrangement, and but for magnetic metals and some other magnets set the film's thinning and inner displacements and each slab's far face, which DFT holds as they are. r²SCAN+rVV10 in our DFT code (PAW, 480 eV, dipole correction) relaxed up to 6 Å on each side of the interface, and the same atoms of each slab alone, for up to three pairs of endings. The values are those of the pair with the highest work of separation less the cost of its two cuts, which is the potential's less what the bare slabs gain in DFT. Band edges are those of the unstrained bulk crystals in HSE06, plus any spin–orbit shift from r²SCAN in VASP, lined up by the atoms' potentials in each slab's middle, and followed to the interface along any field there.", "check_against_measurements": {"summary": "The barriers were compared with published measurements on 249 pairs, whatever face was measured and with a pair's two barriers related by its measured gap, and were 0.45 eV off for electrons and 0.53 for holes (root mean square), with the largest misses on wide gaps. Their differences between two substrates under one metal beat predicting none, though for electrons only narrowly without the gaps of over 5 eV, but those between two metals on one substrate didn't: they were 0.44 eV off against 0.38, though 70% of those measured at 0.2 eV or more had the right sign. The works were compared with those of 62 pairs, mostly from liquid drops on ceramics or glass and then raised by 28% (the median by which the solid metals' calculated surface energies exceed their liquids' measured surface tensions), and were 0.76 J/m² too high on average, most of all on nitrides, SiC and diamond, and their differences were worse than predicting none (1.04 against 0.54 J/m²). The dipole is unchecked. Where two metals' barriers were calculated to differ by 0.65 eV or more, the measured difference was typically a third of that, so a ranking of metals is the calculation's, and may not hold in real contacts. The 25 electron barriers that were calculated at 0.6 eV or less, with 1.5 eV or more for holes, were 0.5 eV too low on average. About a fifth of the library was added after this comparison: most of its magnets, ordered alloys and semimetals, every crystal of over 24 atoms, and those with Pr, Nd or a noble gas. Eleven electron barriers with those metals, seven of them Cr's, were then 0.77 eV off, or 0.43 without Cr on BN, which was 2.2 eV too low. Three more were stopped unfinished.", "properties": {"electron barrier": {"bar": "missed, with an error in a change of substrate of 0.63 eV, against a bar of 0.40 and 1.31 for predicting no change", "least_change_taken_as_resolved": "0.65 eV"}, "hole barrier": {"bar": "missed, with an error in a change of substrate of 0.80 eV, against a bar of 0.40 and 1.71 for predicting no change", "least_change_taken_as_resolved": "0.8 eV"}}, "failed": {"a barrier's change between two metals on one substrate": "an error of 0.44 eV, against a bar of 0.40 and 0.38 for predicting no change", "work of separation": "an error in a change of 1.04 J/m², against a bar of 0.45 and 0.54 for predicting no change"}}, "known_limit": "Against measurements of liquid metals on crystals with a gap, this method's works of separation did worse than predicting no change. They are those of ideal, clean faces, and can be many times the measured ones, above all on diamond, SiC and nitrides. Our DFT code often warns that a k-mesh, which is shifted off Γ, lacks the crystal's symmetry. For 107 bulk crystals with that warning, the HSE06 gaps were within 0.1 eV of VASP's. Its effect on the slabs is untested.", "warnings": ["Nothing tests how far the two crystals would react in time, or whether this interface could be grown. Other faces, endings or oxygen contents can give very different values."], "caution": "Some of these results are doubtful; see the notes after them.", "substrate": {"formula": "RbLaO2", "space_group": "R-3m", "lattice_lengths_A": [3.722, 3.722, 19.47], "face": "(10-14)", "cells_in_the_ending": 1, "outer_planes_before_relaxing": "RbLaO, O at 0.5 Å, RbLaO at 2.8 Å", "on_the_relaxed_bare_face": "each element's outermost atom lies at a depth of 0.0 Å for Rb, 0.1 Å for O and 0.3 Å for La", "hse06_gap_eV": 4.75, "r2scan_rvv10_gap_without_spin_orbit_coupling_eV": 3.78, "spin_orbit_coupling_included": true, "bare_ionisation_energy_eV": 4.5, "bare_electron_affinity_eV": -0.25}, "film": {"formula": "YB2", "space_group": "P6/mmm", "lattice_lengths_A": [3.296, 3.296, 3.86], "face": "(11-20)", "cells_in_the_ending": 1, "outer_planes_before_relaxing": "YB₂, YB₂ at 1.6 Å", "on_the_relaxed_bare_face": "each element's outermost atom lies at a depth of 0.0 Å for Y and 0.4 Å for B", "note": "The lattice lengths are the unstrained crystal's, and the bare levels the strained film's.", "bare_work_function_eV": 3.06}, "fit": "4 cells of YB₂(11-20) on 3 of RbLaO₂(10-14), with [0001] along [20-2-1], in 86.9 Å² and 168 atoms; the film is strained by +0.8% and −2.2% in the plane and +0.2% along its normal", "values": {"electron_barrier_eV": 1.06, "hole_barrier_eV": 3.68, "work_of_separation_J_per_m2": 1.26, "shortest_distance_across_A": 2.23, "interface_dipole_eV": 2.24}, "standard_errors": {}, "definitions": {"electron_barrier_eV": "The substrate's conduction edge less the Fermi level.", "hole_barrier_eV": "The Fermi level less the substrate's valence edge.", "work_of_separation_J_per_m2": "The energy to part the interface into two relaxed slabs, with the film still strained.", "shortest_distance_across_A": "The shortest distance between an atom of the substrate and one of the film.", "interface_dipole_eV": "How far joining raises the film's levels against the substrate's, from where a common vacuum level puts them."}, "search": ["the learned potential PET-MAD, with D3's dispersion, relaxed 32 placings, and has a work of separation of 1.31 J/m² for this one", "RbLaO₂ ends, before relaxing and in one cell of its face, in RbLaO, O at 0.5 Å, RbLaO at 2.8 Å", "YB₂ ends, before relaxing and in one cell of its face, in YB₂, YB₂ at 1.6 Å"], "other_endings": [], "bonding": "shortest distance across 2.23 Å (Y–O, the film's atom first); contacts within 1.17 times their covalent radii and 0.7 Å of both atoms' shortest: Y–O 4.6 per nm² at 2.23–2.31 Å, B–La 4.6 per nm² at 2.78–3.29 Å, B–Rb 4.6 per nm² at 3.12–3.29 Å", "structure": {"cell_A": [[0.0, 7.784, 0.0], [-11.167, 0.0, 0.0], [0.0, 0.0, 43.2]], "symbols": "O Rb La O O Rb La O O Rb La O O Rb La O O Rb La O O Rb La O O Rb La O O Rb La O O Rb La O O Rb La O O Rb La O O Rb La O O Rb La O O Rb La O O Rb La O O Rb La O O Rb La O O Rb La O O Rb La O O Rb La O O Rb La O Y B B Y B B Y B B Y B B Y B B Y B B Y B B Y B B Y B B Y B B Y B B Y B B Y B B Y B B Y B B Y B B Y B B Y B B Y B B Y B B Y B B Y B B Y B B Y B B Y B B Y B B Y B B Y B B", "substrate_atoms": 84, "positions_from_the_learned_potential_A": [[-5.58, 7.28, 7.17], [-3.72, 4.9, 6.97], [-3.72, 0.94, 7.29], [-5.58, 2.61, 7.47], [-3.72, 1.22, 9.61], [-5.58, 6.66, 9.9], [-5.59, 2.84, 9.84], [-7.44, 4.4, 10.11], [-5.58, 2.97, 12.33], [-3.72, 0.66, 12.57], [-3.72, 4.56, 12.57], [-5.58, 6.14, 12.8], [-3.72, 4.75, 15.01], [-5.58, 2.44, 15.25], [-5.58, 6.34, 15.25], [-7.44, 0.14, 15.49], [-5.58, 6.53, 17.7], [-3.72, 4.22, 17.94], [-3.72, 0.33, 17.94], [-5.58, 1.92, 18.18], [-3.72, 0.52, 20.42], [-5.56, 6.0, 20.75], [-5.57, 2.08, 20.66], [-7.32, 3.67, 20.8], [-5.77, 2.28, 23.62], [-7.67, 0.01, 23.25], [-7.58, 3.98, 23.2], [-5.73, 5.5, 23.74], [-1.86, 7.28, 7.17], [-11.16, 4.9, 6.97], [-0.0, 0.94, 7.29], [-1.86, 2.61, 7.47], [-11.16, 1.22, 9.61], [-1.86, 6.66, 9.9], [-1.86, 2.84, 9.84], [-3.72, 4.4, 10.11], [-1.86, 2.97, 12.33], [-0.0, 0.66, 12.57], [-0.0, 4.56, 12.57], [-1.86, 6.14, 12.8], [-0.0, 4.75, 15.01], [-1.86, 2.44, 15.25], [-1.86, 6.34, 15.25], [-3.72, 0.14, 15.49], [-1.86, 6.53, 17.7], [0.0, 4.22, 17.94], [-0.0, 0.33, 17.94], [-1.86, 1.92, 18.18], [-0.03, 0.54, 20.4], [-1.9, 6.0, 20.74], [-1.88, 2.08, 20.66], [-3.72, 3.58, 21.22], [-1.65, 2.28, 23.61], [-3.71, 7.78, 23.5], [-3.72, 3.9, 23.78], [-1.7, 5.5, 23.74], [-9.31, 7.28, 7.17], [-7.44, 4.9, 6.97], [-7.45, 0.94, 7.29], [-9.31, 2.61, 7.47], [-7.44, 1.22, 9.61], [-9.3, 6.66, 9.9], [-9.31, 2.84, 9.84], [-11.17, 4.4, 10.11], [-9.31, 2.97, 12.33], [-7.44, 0.66, 12.57], [-7.44, 4.56, 12.57], [-9.31, 6.14, 12.8], [-7.44, 4.75, 15.01], [-9.31, 2.44, 15.25], [-9.31, 6.34, 15.25], [-11.17, 0.14, 15.49], [-9.31, 6.53, 17.7], [-7.44, 4.22, 17.94], [-7.44, 0.33, 17.94], [-9.31, 1.92, 18.18], [-7.4, 0.54, 20.4], [-9.32, 6.01, 20.4], [-9.31, 2.12, 20.54], [-0.12, 3.68, 20.79], [-9.3, 2.37, 22.83], [-10.93, 0.02, 23.25], [-11.03, 3.98, 23.18], [-9.3, 5.47, 22.95], [-6.49, 1.94, 36.23], [-8.46, 3.89, 35.78], [-10.12, 3.88, 35.79], [-9.29, 1.94, 34.34], [-0.02, 3.88, 34.41], [-7.39, 3.88, 34.41], [-6.5, 1.94, 32.76], [-8.37, 3.88, 32.69], [-10.21, 3.88, 32.7], [-9.29, 1.94, 31.07], [-11.16, 3.88, 31.07], [-7.42, 3.88, 31.08], [-6.51, 1.93, 29.39], [-8.37, 3.88, 29.43], [-10.21, 3.88, 29.43], [-9.29, 1.98, 27.72], [-0.01, 3.88, 27.73], [-7.4, 3.88, 27.73], [-1.1, 1.99, 25.79], [-8.4, 3.88, 26.26], [-10.17, 3.88, 26.25], [-0.91, 1.94, 36.23], [-2.88, 3.89, 35.78], [-4.54, 3.88, 35.79], [-3.7, 1.94, 34.34], [-5.6, 3.88, 34.41], [-1.81, 3.88, 34.41], [-0.91, 1.94, 32.76], [-2.78, 3.88, 32.69], [-4.63, 3.88, 32.7], [-3.71, 1.94, 31.07], [-5.57, 3.88, 31.07], [-1.84, 3.88, 31.08], [-0.9, 1.94, 29.39], [-2.77, 3.88, 29.48], [-4.64, 3.88, 29.47], [-3.7, 1.95, 27.86], [-5.59, 3.88, 27.8], [-1.82, 3.88, 27.8], [-6.31, 1.98, 25.8], [-2.87, 3.87, 26.42], [-4.55, 3.87, 26.42], [-6.49, 5.83, 36.23], [-8.46, 7.78, 35.78], [-10.12, 7.78, 35.79], [-9.29, 5.83, 34.34], [-0.02, 7.78, 34.41], [-7.39, 7.77, 34.41], [-6.5, 5.83, 32.76], [-8.37, 7.78, 32.69], [-10.21, 7.78, 32.7], [-9.29, 5.83, 31.07], [-11.16, 7.78, 31.07], [-7.42, 7.77, 31.08], [-6.51, 5.83, 29.39], [-8.37, 7.78, 29.42], [-10.2, 7.78, 29.42], [-9.29, 5.79, 27.72], [-0.02, 7.78, 27.73], [-7.39, 7.77, 27.73], [-1.1, 5.8, 25.85], [-8.47, 7.78, 26.38], [-10.11, 7.78, 26.38], [-0.91, 5.83, 36.23], [-2.88, 7.78, 35.78], [-4.54, 7.78, 35.79], [-3.7, 5.83, 34.34], [-5.6, 7.78, 34.41], [-1.81, 7.77, 34.41], [-0.91, 5.83, 32.76], [-2.78, 7.78, 32.69], [-4.63, 7.78, 32.7], [-3.71, 5.83, 31.07], [-5.57, 7.78, 31.07], [-1.84, 7.77, 31.08], [-0.9, 5.83, 29.39], [-2.77, 7.78, 29.46], [-4.64, 7.78, 29.46], [-3.71, 5.81, 27.85], [-5.61, 7.78, 27.78], [-1.8, 7.78, 27.77], [-6.31, 5.8, 25.85], [-2.89, 7.78, 26.45], [-4.52, 7.78, 26.45]], "relaxed_positions_A": [[-5.58, 7.28, 7.17], [-3.72, 4.9, 6.97], [-3.72, 0.94, 7.29], [-5.58, 2.61, 7.47], [-3.72, 1.22, 9.61], [-5.58, 6.66, 9.9], [-5.59, 2.84, 9.84], [-7.44, 4.4, 10.11], [-5.58, 2.97, 12.33], [-3.72, 0.66, 12.57], [-3.72, 4.56, 12.57], [-5.58, 6.14, 12.8], [-3.72, 4.75, 15.01], [-5.58, 2.44, 15.25], [-5.58, 6.34, 15.25], [-7.44, 0.14, 15.49], [-5.58, 6.53, 17.7], [-3.72, 4.22, 17.94], [-3.72, 0.33, 17.94], [-5.58, 1.92, 18.18], [-3.72, 0.52, 20.41], [-5.54, 5.99, 20.76], [-5.56, 2.07, 20.69], [-7.33, 3.67, 20.8], [-5.79, 2.25, 23.59], [-7.68, -0.0, 23.22], [-7.57, 3.97, 23.18], [-5.75, 5.52, 23.73], [-1.86, 7.28, 7.17], [-11.16, 4.9, 6.97], [-0.0, 0.94, 7.29], [-1.86, 2.61, 7.47], [-11.16, 1.22, 9.61], [-1.86, 6.66, 9.9], [-1.86, 2.84, 9.84], [-3.72, 4.4, 10.11], [-1.86, 2.97, 12.33], [0.0, 0.66, 12.57], [0.0, 4.56, 12.57], [-1.86, 6.14, 12.8], [0.0, 4.75, 15.01], [-1.86, 2.44, 15.25], [-1.86, 6.34, 15.25], [-3.72, 0.14, 15.49], [-1.86, 6.53, 17.7], [0.0, 4.22, 17.94], [0.0, 0.33, 17.94], [-1.86, 1.92, 18.18], [-0.02, 0.54, 20.37], [-1.91, 5.99, 20.76], [-1.88, 2.07, 20.69], [-3.72, 3.57, 21.17], [-1.65, 2.25, 23.59], [-3.71, 7.76, 23.47], [-3.72, 3.89, 23.8], [-1.68, 5.52, 23.73], [-9.31, 7.28, 7.17], [-7.44, 4.9, 6.97], [-7.45, 0.94, 7.29], [-9.31, 2.61, 7.47], [-7.44, 1.22, 9.61], [-9.3, 6.66, 9.9], [-9.31, 2.84, 9.84], [-11.17, 4.4, 10.11], [-9.31, 2.97, 12.33], [-7.44, 0.66, 12.57], [-7.44, 4.56, 12.57], [-9.31, 6.14, 12.8], [-7.44, 4.75, 15.01], [-9.31, 2.44, 15.25], [-9.31, 6.34, 15.25], [-11.17, 0.14, 15.49], [-9.31, 6.53, 17.7], [-7.44, 4.22, 17.94], [-7.44, 0.33, 17.94], [-9.31, 1.92, 18.18], [-7.42, 0.54, 20.37], [-9.3, 5.99, 20.39], [-9.3, 2.13, 20.54], [-0.11, 3.68, 20.8], [-9.3, 2.37, 22.82], [-10.92, -0.0, 23.22], [-11.04, 3.97, 23.18], [-9.3, 5.44, 22.93], [-6.5, 1.94, 36.25], [-8.46, 3.88, 35.81], [-10.12, 3.88, 35.81], [-9.29, 1.93, 34.36], [-0.02, 3.88, 34.43], [-7.39, 3.88, 34.43], [-6.5, 1.93, 32.78], [-8.37, 3.88, 32.71], [-10.21, 3.88, 32.72], [-9.29, 1.93, 31.1], [-11.16, 3.88, 31.1], [-7.43, 3.88, 31.1], [-6.51, 1.93, 29.4], [-8.39, 3.88, 29.46], [-10.2, 3.88, 29.46], [-9.29, 1.94, 27.77], [-0.03, 3.88, 27.76], [-7.39, 3.88, 27.77], [-1.11, 1.99, 25.82], [-8.46, 3.87, 26.34], [-10.13, 3.87, 26.34], [-0.91, 1.94, 36.25], [-2.88, 3.88, 35.81], [-4.54, 3.88, 35.81], [-3.71, 1.93, 34.36], [-5.61, 3.88, 34.43], [-1.81, 3.88, 34.43], [-0.92, 1.93, 32.78], [-2.79, 3.88, 32.71], [-4.63, 3.88, 32.72], [-3.71, 1.93, 31.1], [-5.58, 3.88, 31.1], [-1.84, 3.88, 31.1], [-0.91, 1.93, 29.4], [-2.77, 3.88, 29.51], [-4.65, 3.88, 29.51], [-3.71, 1.95, 27.89], [-5.59, 3.88, 27.83], [-1.83, 3.88, 27.83], [-6.31, 1.99, 25.82], [-2.87, 3.87, 26.45], [-4.56, 3.87, 26.45], [-6.5, 5.83, 36.25], [-8.46, 7.77, 35.81], [-10.12, 7.77, 35.81], [-9.29, 5.82, 34.36], [-0.02, 7.77, 34.43], [-7.39, 7.77, 34.43], [-6.5, 5.83, 32.78], [-8.37, 7.77, 32.71], [-10.21, 7.77, 32.72], [-9.29, 5.83, 31.1], [-11.16, 7.77, 31.1], [-7.43, 7.77, 31.1], [-6.51, 5.82, 29.41], [-8.39, 7.77, 29.46], [-10.2, 7.77, 29.46], [-9.29, 5.81, 27.77], [-0.03, 7.77, 27.76], [-7.39, 7.77, 27.76], [-1.11, 5.79, 25.87], [-8.48, 7.77, 26.41], [-10.11, 7.77, 26.41], [-0.91, 5.83, 36.25], [-2.88, 7.77, 35.81], [-4.54, 7.77, 35.81], [-3.71, 5.82, 34.36], [-5.61, 7.77, 34.43], [-1.81, 7.77, 34.43], [-0.92, 5.83, 32.78], [-2.79, 7.77, 32.71], [-4.63, 7.77, 32.72], [-3.71, 5.83, 31.1], [-5.58, 7.77, 31.1], [-1.84, 7.77, 31.1], [-0.91, 5.82, 29.41], [-2.79, 7.77, 29.5], [-4.63, 7.77, 29.5], [-3.71, 5.8, 27.89], [-5.6, 7.77, 27.81], [-1.82, 7.77, 27.81], [-6.31, 5.79, 25.88], [-2.9, 7.78, 26.49], [-4.52, 7.78, 26.49]], "largest_force_eV_per_A": 0.014}, "notes_on_the_results": {"warnings": ["The slab of RbLaO₂ carries a field, by which its levels are put 0.27 eV lower at the interface than in its middle. The values are less sure for that."]}, "run_times": ["structure search with the learned potential PET-MAD and D3 (168 atoms): 230 s on 16 vCPUs (AMD EPYC).", "r²SCAN+rVV10 potentials and edges of a bulk crystal in our DFT code (4 atoms): 8 s on 16 vCPUs (AMD EPYC).", "HSE06 band edges of a bulk crystal in our DFT code (4 atoms): 8 s on 16 vCPUs (AMD EPYC).", "r²SCAN+rVV10 relaxation of a slab in our DFT code (168 atoms): 2,566 s on 16 vCPUs (AMD EPYC).", "r²SCAN+rVV10 single point of a slab in our DFT code (168 atoms): 3,436 s on 16 vCPUs (Intel Xeon).", "r²SCAN+rVV10 relaxation of a slab in our DFT code, 2 runs (84 atoms): 32 to 61 s each on 16 vCPUs (AMD EPYC, Intel Xeon).", "r²SCAN+rVV10 single point of a slab in our DFT code, 2 runs (84 atoms): 57 to 75 s each on 16 vCPUs (AMD EPYC, Intel Xeon)."]}